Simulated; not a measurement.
{"material": "Im-3m Fe(110) on I4₁/amd YVO₄(100)", "family": "metals on semiconductors and insulators", "design": {"substrate": "YVO4", "film": "Fe", "fit": 1}, "method": "One abrupt interface between two stoichiometric slabs in vacuum, at 0 K, with the film strained to the substrate. Indices are on the axes of each space group's standard setting. Each crystal was relaxed beforehand in r²SCAN+rVV10 in VASP. The learned potential PET-MAD ranked its faces and endings, and with D3 chose the arrangement, and but for magnetic metals and some other magnets set the film's thinning and inner displacements and each slab's far face, which DFT holds as they are. r²SCAN+rVV10 in our DFT code (PAW, 480 eV, dipole correction) relaxed up to 6 Å on each side of the interface, and the same atoms of each slab alone, for up to three pairs of endings. The values are those of the pair with the highest work of separation less the cost of its two cuts, which is the potential's less what the bare slabs gain in DFT. Band edges are those of the unstrained bulk crystals in HSE06, plus any spin–orbit shift from r²SCAN in VASP, lined up by the atoms' potentials in each slab's middle, and followed to the interface along any field there.", "check_against_measurements": {"summary": "The barriers were compared with published measurements on 249 pairs, whatever face was measured and with a pair's two barriers related by its measured gap, and were 0.45 eV off for electrons and 0.53 for holes (root mean square), with the largest misses on wide gaps. Their differences between two substrates under one metal beat predicting none, though for electrons only narrowly without the gaps of over 5 eV, but those between two metals on one substrate didn't: they were 0.44 eV off against 0.38, though 70% of those measured at 0.2 eV or more had the right sign. The works were compared with those of 62 pairs, mostly from liquid drops on ceramics or glass and then raised by 28% (the median by which the solid metals' calculated surface energies exceed their liquids' measured surface tensions), and were 0.76 J/m² too high on average, most of all on nitrides, SiC and diamond, and their differences were worse than predicting none (1.04 against 0.54 J/m²). The dipole is unchecked. Where two metals' barriers were calculated to differ by 0.65 eV or more, the measured difference was typically a third of that, so a ranking of metals is the calculation's, and may not hold in real contacts. The 25 electron barriers that were calculated at 0.6 eV or less, with 1.5 eV or more for holes, were 0.5 eV too low on average. About a fifth of the library was added after this comparison: most of its magnets, ordered alloys and semimetals, every crystal of over 24 atoms, and those with Pr, Nd or a noble gas. Eleven electron barriers with those metals, seven of them Cr's, were then 0.77 eV off, or 0.43 without Cr on BN, which was 2.2 eV too low. Three more were stopped unfinished.", "properties": {"electron barrier": {"bar": "missed, with an error in a change of substrate of 0.63 eV, against a bar of 0.40 and 1.31 for predicting no change", "least_change_taken_as_resolved": "0.65 eV"}, "hole barrier": {"bar": "missed, with an error in a change of substrate of 0.80 eV, against a bar of 0.40 and 1.71 for predicting no change", "least_change_taken_as_resolved": "0.8 eV"}}, "failed": {"a barrier's change between two metals on one substrate": "an error of 0.44 eV, against a bar of 0.40 and 0.38 for predicting no change", "work of separation": "an error in a change of 1.04 J/m², against a bar of 0.45 and 0.54 for predicting no change"}}, "known_limit": "Against measurements of liquid metals on crystals with a gap, this method's works of separation did worse than predicting no change. They are those of ideal, clean faces, and can be many times the measured ones, above all on diamond, SiC and nitrides. Our DFT code often warns that a k-mesh, which is shifted off Γ, lacks the crystal's symmetry. For 107 bulk crystals with that warning, the HSE06 gaps were within 0.1 eV of VASP's. Its effect on the slabs is untested.", "warnings": ["Nothing tests how far the two crystals would react in time, or whether this interface could be grown. Other faces, endings or oxygen contents can give very different values."], "substrate": {"formula": "YVO4", "space_group": "I4_1/amd", "lattice_lengths_A": [7.104, 7.104, 6.284], "face": "(100)", "cells_in_the_ending": 1, "outer_planes_before_relaxing": "O₂, Y₂V₂O₄ at 1.3 Å, O₂ at 2.6 Å", "on_the_relaxed_bare_face": "each element's outermost atom lies at a depth of 0.0 Å for O, 1.2 Å for V and 1.3 Å for Y", "hse06_gap_eV": 4.45, "r2scan_rvv10_gap_without_spin_orbit_coupling_eV": 3.3, "spin_orbit_coupling_included": true, "bare_ionisation_energy_eV": 8.65, "bare_electron_affinity_eV": 4.2}, "film": {"formula": "Fe", "space_group": "Im-3m", "lattice_lengths_A": [2.855, 2.855, 2.855], "face": "(110)", "cells_in_the_ending": 1, "outer_planes_before_relaxing": "Fe, Fe at 2.0 Å", "note": "The lattice lengths are the unstrained crystal's, and the bare levels the strained film's.", "bare_work_function_eV": 5.09}, "fit": "8 cells of Fe(110) on 1 of YVO₄(100), with [3-31] along [001], in 44.6 Å² and 120 atoms; the film is strained by +1.8% and −4.9% in the plane and +1.7% along its normal", "values": {"electron_barrier_eV": 0.63, "hole_barrier_eV": 3.82, "work_of_separation_J_per_m2": 1.27, "shortest_distance_across_A": 1.91, "interface_dipole_eV": 0.26}, "standard_errors": {}, "definitions": {"electron_barrier_eV": "The substrate's conduction edge less the Fermi level.", "hole_barrier_eV": "The Fermi level less the substrate's valence edge.", "work_of_separation_J_per_m2": "The energy to part the interface into two relaxed slabs, with the film still strained.", "shortest_distance_across_A": "The shortest distance between an atom of the substrate and one of the film.", "interface_dipole_eV": "How far joining raises the film's levels against the substrate's, from where a common vacuum level puts them."}, "search": ["the learned potential PET-MAD, with D3's dispersion, relaxed 32 placings, and has a work of separation of 2.03 J/m² for this one", "YVO₄ ends, before relaxing and in one cell of its face, in O₂, Y₂V₂O₄ at 1.3 Å, O₂ at 2.6 Å", "the potential has no spin, and was given Cr in place of Fe", "in the search, ferromagnetic Fe kept its bulk's structure throughout"], "other_endings": [], "bonding": "shortest distance across 1.91 Å (Fe–O, the film's atom first); contacts within 1.17 times their covalent radii and 0.7 Å of both atoms' shortest: Fe–O 13.4 per nm² at 1.91–2.17 Å, Fe–Y 4.5 per nm² at 3.27–3.28 Å", "structure": {"cell_A": [[6.284, 0.0, 0.0], [0.0, 7.104, 0.0], [0.0, 0.0, 46.08]], "symbols": "O O Y Y V V O O O O O O O O Y Y V V O O O O O O O O Y Y V V O O O O O O O O Y Y V V O O O O O O O O Y Y V V O O O O O O O O Y Y V V O O O O O O Fe Fe Fe Fe Fe Fe Fe Fe Fe Fe Fe Fe Fe Fe Fe Fe Fe Fe Fe Fe Fe Fe Fe Fe Fe Fe Fe Fe Fe Fe Fe Fe Fe Fe Fe Fe Fe Fe Fe Fe Fe Fe Fe Fe Fe Fe Fe Fe", "substrate_atoms": 72, "positions_from_the_learned_potential_A": [[5.12, 3.55, 7.07], [5.88, 0.0, 7.08], [1.53, 7.1, 8.4], [3.18, 3.55, 8.4], [6.28, 3.55, 8.26], [4.73, 7.1, 8.26], [1.14, 2.25, 8.21], [3.58, 1.3, 8.21], [1.14, 4.85, 8.2], [3.58, 5.8, 8.21], [5.78, 7.1, 9.64], [5.22, 3.55, 9.64], [2.04, 7.1, 10.58], [2.68, 3.55, 10.58], [4.73, 3.55, 11.86], [6.27, 7.1, 11.86], [3.14, 7.1, 11.89], [1.58, 3.55, 11.89], [4.23, 5.8, 11.9], [0.48, 4.86, 11.89], [4.23, 1.31, 11.89], [0.49, 2.24, 11.89], [2.67, 3.55, 13.19], [2.05, 0.0, 13.19], [5.19, 3.55, 14.12], [5.81, 0.0, 14.12], [1.57, 0.0, 15.43], [3.14, 3.55, 15.43], [0.0, 3.55, 15.43], [4.71, 0.0, 15.43], [1.09, 2.24, 15.43], [3.62, 1.31, 15.43], [1.09, 4.87, 15.43], [3.62, 5.79, 15.43], [5.81, 0.0, 16.74], [5.19, 3.55, 16.74], [2.05, 0.0, 17.67], [2.67, 3.55, 17.67], [4.71, 3.55, 18.98], [0.0, 0.0, 18.98], [3.14, 0.0, 18.98], [1.57, 3.55, 18.98], [4.24, 5.79, 18.98], [0.48, 4.87, 18.98], [4.24, 1.31, 18.98], [0.48, 2.24, 18.98], [2.67, 3.55, 20.3], [2.05, 0.0, 20.3], [5.19, 3.55, 21.22], [5.81, 0.0, 21.22], [1.6, 0.02, 22.56], [3.11, 3.54, 22.56], [0.01, 3.54, 22.49], [4.7, 0.02, 22.49], [1.12, 2.25, 22.47], [3.59, 1.3, 22.46], [1.07, 4.87, 22.62], [3.64, 5.79, 22.63], [5.84, 0.2, 23.77], [5.16, 3.36, 23.77], [2.04, 0.22, 25.0], [2.67, 3.33, 25.0], [4.76, 3.58, 25.86], [6.24, 7.07, 25.87], [3.17, 7.04, 26.38], [1.54, 3.63, 26.38], [4.24, 5.84, 25.78], [0.48, 4.82, 25.77], [4.39, 1.21, 26.8], [0.33, 2.35, 26.82], [3.27, 3.77, 27.45], [1.45, 6.9, 27.45], [5.5, 1.79, 39.01], [5.11, 0.46, 36.95], [5.5, 1.79, 34.9], [5.11, 0.46, 32.85], [5.5, 1.79, 30.79], [5.11, 0.46, 28.74], [1.58, 2.68, 39.01], [1.18, 1.34, 36.95], [1.58, 2.68, 34.9], [1.18, 1.34, 32.85], [1.58, 2.68, 30.79], [1.18, 1.34, 28.74], [3.93, 3.56, 39.01], [3.54, 2.23, 36.95], [3.93, 3.56, 34.9], [3.54, 2.23, 32.85], [3.93, 3.56, 30.79], [3.54, 2.23, 28.74], [0.01, 4.45, 39.01], [5.9, 3.12, 36.95], [0.01, 4.45, 34.9], [5.9, 3.12, 32.85], [0.01, 4.45, 30.79], [5.9, 3.12, 28.74], [2.36, 5.34, 39.01], [1.97, 4.01, 36.95], [2.36, 5.34, 34.9], [1.97, 4.01, 32.85], [2.36, 5.34, 30.79], [1.97, 4.01, 28.74], [4.72, 6.23, 39.01], [4.33, 4.9, 36.95], [4.72, 6.23, 34.9], [4.33, 4.9, 32.85], [4.72, 6.23, 30.79], [4.33, 4.9, 28.74], [0.79, 0.01, 39.01], [0.4, 5.78, 36.95], [0.79, 0.01, 34.9], [0.4, 5.78, 32.85], [0.79, 0.01, 30.79], [0.4, 5.78, 28.74], [3.15, 0.9, 39.01], [2.76, 6.67, 36.95], [3.15, 0.9, 34.9], [2.76, 6.67, 32.85], [3.15, 0.9, 30.79], [2.76, 6.67, 28.74]], "relaxed_positions_A": [[5.12, 3.55, 7.07], [5.88, 0.0, 7.08], [1.53, 7.1, 8.4], [3.18, 3.55, 8.4], [6.28, 3.55, 8.26], [4.73, 7.1, 8.26], [1.14, 2.25, 8.21], [3.58, 1.3, 8.21], [1.14, 4.85, 8.2], [3.58, 5.8, 8.21], [5.78, 7.1, 9.64], [5.22, 3.55, 9.64], [2.04, 7.1, 10.58], [2.68, 3.55, 10.58], [4.73, 3.55, 11.86], [6.27, 7.1, 11.86], [3.14, 7.1, 11.89], [1.58, 3.55, 11.89], [4.23, 5.8, 11.9], [0.48, 4.86, 11.89], [4.23, 1.31, 11.89], [0.49, 2.24, 11.89], [2.67, 3.55, 13.19], [2.05, 0.0, 13.19], [5.19, 3.55, 14.12], [5.81, 0.0, 14.12], [1.57, 0.0, 15.43], [3.14, 3.55, 15.43], [0.0, 3.55, 15.43], [4.71, 0.0, 15.43], [1.09, 2.24, 15.43], [3.62, 1.31, 15.43], [1.09, 4.87, 15.43], [3.62, 5.79, 15.43], [5.81, 0.0, 16.74], [5.19, 3.55, 16.74], [2.05, 0.0, 17.67], [2.67, 3.55, 17.67], [4.71, 3.55, 18.98], [0.0, 0.0, 18.98], [3.14, 0.0, 18.98], [1.57, 3.55, 18.98], [4.24, 5.79, 18.98], [0.48, 4.87, 18.98], [4.24, 1.31, 18.98], [0.48, 2.24, 18.98], [2.67, 3.55, 20.3], [2.05, 0.0, 20.3], [5.19, 3.55, 21.22], [5.81, 0.0, 21.22], [1.59, 0.0, 22.59], [3.12, 3.55, 22.59], [0.01, 3.54, 22.51], [4.7, 0.01, 22.51], [1.11, 2.24, 22.51], [3.61, 1.31, 22.51], [1.09, 4.87, 22.57], [3.63, 5.79, 22.57], [5.82, 0.07, 23.8], [5.18, 3.47, 23.8], [2.01, 0.08, 24.89], [2.69, 3.48, 24.9], [4.76, 3.56, 25.95], [6.25, 7.1, 25.95], [3.13, 7.09, 26.26], [1.59, 3.58, 26.28], [4.23, 5.83, 25.94], [0.47, 4.83, 25.93], [4.23, 1.33, 26.25], [0.5, 2.23, 26.35], [3.08, 3.78, 27.47], [1.65, 6.87, 27.46], [5.51, 1.79, 39.16], [5.12, 0.46, 37.11], [5.51, 1.79, 35.05], [5.12, 0.46, 33.0], [5.52, 1.79, 30.97], [5.1, 0.44, 29.0], [1.59, 2.68, 39.16], [1.19, 1.35, 37.11], [1.59, 2.68, 35.05], [1.2, 1.35, 33.0], [1.57, 2.66, 30.96], [1.15, 1.35, 28.79], [3.94, 3.57, 39.16], [3.55, 2.24, 37.11], [3.94, 3.57, 35.05], [3.55, 2.24, 33.0], [3.94, 3.57, 30.94], [3.58, 2.24, 28.82], [0.02, 4.46, 39.16], [5.91, 3.12, 37.11], [0.02, 4.46, 35.05], [5.91, 3.13, 33.0], [0.03, 4.47, 30.95], [5.92, 3.14, 28.98], [2.37, 5.34, 39.16], [1.98, 4.01, 37.11], [2.37, 5.34, 35.05], [1.98, 4.01, 33.0], [2.37, 5.35, 30.97], [1.94, 3.97, 28.99], [4.73, 6.23, 39.16], [4.34, 4.9, 37.11], [4.73, 6.23, 35.05], [4.34, 4.9, 33.0], [4.71, 6.21, 30.96], [4.34, 4.92, 28.82], [0.8, 0.02, 39.16], [0.41, 5.79, 37.11], [0.8, 0.02, 35.05], [0.41, 5.79, 33.0], [0.8, 0.02, 30.94], [0.4, 5.77, 28.82], [3.16, 0.9, 39.16], [2.77, 6.68, 37.11], [3.16, 0.9, 35.05], [2.77, 6.68, 33.0], [3.18, 0.93, 30.97], [2.8, 6.73, 28.98]], "largest_force_eV_per_A": 0.067}, "run_times": ["structure search with the learned potential PET-MAD and D3 (120 atoms): 198 s on 16 vCPUs (AMD EPYC).", "r²SCAN+rVV10 potentials and edges of a bulk crystal in our DFT code (12 atoms): 9 s on 16 vCPUs (AMD EPYC).", "HSE06 band edges of a bulk crystal in our DFT code (12 atoms): 21 s on 16 vCPUs (Intel Xeon).", "r²SCAN+rVV10 relaxation of a slab in our DFT code, 3 runs (48 to 120 atoms): 66 to 2,682 s each on 16 vCPUs (AMD EPYC, Intel Xeon).", "r²SCAN+rVV10 single point of a slab in our DFT code (120 atoms): 491 s on 60 vCPUs (Intel Xeon).", "r²SCAN+rVV10 single point of a slab in our DFT code, 2 runs (48 to 72 atoms): 41 to 77 s each on 16 vCPUs (AMD EPYC)."]}